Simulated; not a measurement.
{"series": "Competing phases: a (hkl) superlattice of anatase TiO₂ and GeO₂, with 2 and 2 planes of cations in turn, stress-free", "what_changes": "the layers' plane", "about": "These values are gathered from the members' own records, and the series may have further members that aren't given here. A pair of members is compared in the methods that have both. The methods disagree on it if two put it in opposite orders, each by more than any stated margin, and it's otherwise too close to tell if one is within that margin. Signs are counted likewise. A percentage is null where the mean size is within the margin. Agreement between methods doesn't show that they're right.", "quantities": [{"quantity": "its energy over the compounds into which it could split, in meV per formula unit", "methods_and_checks": ["DFT in VASP at 0 K, in small ordered cells, from structures that the learned potential PET-MAD proposed. Each functional has its own relaxations, but for HSE06, which is on the r²SCAN+rVV10 structures. For such cells it has no check against measurements."], "members": [{"member": "(001)", "r²SCAN+rVV10": 183.1, "PBEsol": 134.7, "LDA": 161.6, "HSE06": 137.5}, {"member": "(100)", "r²SCAN+rVV10": 186.5, "PBEsol": 134.4, "LDA": 162.7, "HSE06": 143.7}], "agreement": {"margin": 1.5, "all methods": {"on_each_member's_sign": {"agree": 2, "disagree": 0}, "on_each_pair's_order": {"agree": 0, "disagree": 0, "too_close_to_tell": 1}}, "PBEsol against r²SCAN+rVV10": {"on_each_member's_sign": {"agree": 2, "disagree": 0}, "on_each_pair's_order": {"agree": 0, "disagree": 0, "too_close_to_tell": 1}, "mean_difference": -50.2, "mean_absolute_difference_as_percent_of_the_mean_size": 27.2, "mean_absolute_difference_in_changes_between_members_as_percent_of_their_mean_size": 108.8}, "LDA against r²SCAN+rVV10": {"on_each_member's_sign": {"agree": 2, "disagree": 0}, "on_each_pair's_order": {"agree": 0, "disagree": 0, "too_close_to_tell": 1}, "mean_difference": -22.7, "mean_absolute_difference_as_percent_of_the_mean_size": 12.3, "mean_absolute_difference_in_changes_between_members_as_percent_of_their_mean_size": 67.6}, "HSE06 against r²SCAN+rVV10": {"on_each_member's_sign": {"agree": 2, "disagree": 0}, "on_each_pair's_order": {"agree": 1, "disagree": 0}, "mean_difference": -44.2, "mean_absolute_difference_as_percent_of_the_mean_size": 23.9, "mean_absolute_difference_in_changes_between_members_as_percent_of_their_mean_size": 82.4}}}]}